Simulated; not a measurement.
{"material": "P2₁/m HfTe₃(001) on R-3m RbErO₂(0001)", "family": "metals on semiconductors and insulators", "design": {"substrate": "RbErO2", "film": "HfTe3", "fit": 1}, "method": "One abrupt interface between two stoichiometric slabs in vacuum, at 0 K, with the film strained to the substrate. Indices are on the axes of each space group's standard setting. Each crystal was relaxed beforehand in r²SCAN+rVV10 in VASP. The learned potential PET-MAD ranked its faces and endings, and with D3 chose the arrangement, and but for magnetic metals and some other magnets set the film's thinning and inner displacements and each slab's far face, which DFT holds as they are. r²SCAN+rVV10 in our DFT code (PAW, 480 eV, dipole correction) relaxed up to 6 Å on each side of the interface, and the same atoms of each slab alone, for up to three pairs of endings. The values are those of the pair with the highest work of separation less the cost of its two cuts, which is the potential's less what the bare slabs gain in DFT. Band edges are those of the unstrained bulk crystals in HSE06, plus any spin–orbit shift from r²SCAN in VASP, lined up by the atoms' potentials in each slab's middle, and followed to the interface along any field there.", "check_against_measurements": {"summary": "The barriers were compared with published measurements on 249 pairs, whatever face was measured and with a pair's two barriers related by its measured gap, and were 0.45 eV off for electrons and 0.53 for holes (root mean square), with the largest misses on wide gaps. Their differences between two substrates under one metal beat predicting none, though for electrons only narrowly without the gaps of over 5 eV, but those between two metals on one substrate didn't: they were 0.44 eV off against 0.38, though 70% of those measured at 0.2 eV or more had the right sign. The works were compared with those of 62 pairs, mostly from liquid drops on ceramics or glass and then raised by 28% (the median by which the solid metals' calculated surface energies exceed their liquids' measured surface tensions), and were 0.76 J/m² too high on average, most of all on nitrides, SiC and diamond, and their differences were worse than predicting none (1.04 against 0.54 J/m²). The dipole is unchecked. Where two metals' barriers were calculated to differ by 0.65 eV or more, the measured difference was typically a third of that, so a ranking of metals is the calculation's, and may not hold in real contacts. The 25 electron barriers that were calculated at 0.6 eV or less, with 1.5 eV or more for holes, were 0.5 eV too low on average. About a fifth of the library was added after this comparison: most of its magnets, ordered alloys and semimetals, every crystal of over 24 atoms, and those with Pr, Nd or a noble gas. Eleven electron barriers with those metals, seven of them Cr's, were then 0.77 eV off, or 0.43 without Cr on BN, which was 2.2 eV too low. Three more were stopped unfinished.", "properties": {"electron barrier": {"bar": "missed, with an error in a change of substrate of 0.63 eV, against a bar of 0.40 and 1.31 for predicting no change", "least_change_taken_as_resolved": "0.65 eV"}, "hole barrier": {"bar": "missed, with an error in a change of substrate of 0.80 eV, against a bar of 0.40 and 1.71 for predicting no change", "least_change_taken_as_resolved": "0.8 eV"}}, "failed": {"a barrier's change between two metals on one substrate": "an error of 0.44 eV, against a bar of 0.40 and 0.38 for predicting no change", "work of separation": "an error in a change of 1.04 J/m², against a bar of 0.45 and 0.54 for predicting no change"}}, "known_limit": "Against measurements of liquid metals on crystals with a gap, this method's works of separation did worse than predicting no change. They are those of ideal, clean faces, and can be many times the measured ones, above all on diamond, SiC and nitrides. Where our DFT code holds a lanthanide's 4f shell in the core, it uses pslibrary's PAW files with an added f projector. That projector was set by agreement with VASP, so a repeat in VASP isn't wholly independent.", "warnings": ["The 4f electrons of Er are held in the core, as for a trivalent atom, by pslibrary's PAW files with an added f projector that was set by agreement with VASP.", "Nothing tests how far the two crystals would react in time, or whether this interface could be grown. Other faces, endings or oxygen contents can give very different values."], "caution": "Some of these results are doubtful; see the notes after them.", "substrate": {"formula": "RbErO2", "space_group": "R-3m", "lattice_lengths_A": [3.425, 3.425, 19.4], "face": "(0001)", "cells_in_the_ending": 2, "outer_planes_before_relaxing": "Rb, O₂ at 2.1 Å", "on_the_relaxed_bare_face": "each element's outermost atom lies at a depth of 0.0 Å for Rb, 1.8 Å for O and 2.9 Å for Er", "hse06_gap_eV": 5.09, "r2scan_rvv10_gap_without_spin_orbit_coupling_eV": 4.09, "spin_orbit_coupling_included": true, "bare_ionisation_energy_eV": 2.19, "bare_electron_affinity_eV": -2.9}, "film": {"formula": "HfTe3", "space_group": "P2_1/m", "lattice_lengths_A": [5.902, 3.93, 10.174], "face": "(001)", "cells_in_the_ending": 1, "outer_planes_before_relaxing": "Te₂, Hf at 1.7 Å, Te at 2.8 Å", "on_the_relaxed_bare_face": "each element's outermost atom lies at a depth of 0.0 Å for Te and 1.7 Å for Hf", "note": "The lattice lengths are the unstrained crystal's, and the bare levels the strained film's.", "bare_work_function_eV": 4.98}, "fit": "5 cells of HfTe₃(001) on 12 of RbErO₂(0001), with [100] along [1-100], in 121.9 Å² and 224 atoms; the film is strained by +4.6% and +0.5% in the plane and −1.8% along its normal", "values": {"electron_barrier_eV": 4.36, "hole_barrier_eV": 0.73, "work_of_separation_J_per_m2": 0.43, "shortest_distance_across_A": 3.73, "interface_dipole_eV": 3.52}, "standard_errors": {}, "definitions": {"electron_barrier_eV": "The substrate's conduction edge less the Fermi level.", "hole_barrier_eV": "The Fermi level less the substrate's valence edge.", "work_of_separation_J_per_m2": "The energy to part the interface into two relaxed slabs, with the film still strained.", "shortest_distance_across_A": "The shortest distance between an atom of the substrate and one of the film.", "interface_dipole_eV": "How far joining raises the film's levels against the substrate's, from where a common vacuum level puts them."}, "search": ["the learned potential PET-MAD, with D3's dispersion, relaxed 32 placings, and has a work of separation of 0.68 J/m² for this one", "RbErO₂(0001) is made neutral by a partly filled outer plane, and ends, before relaxing and in 2 cells of its face, in Rb, O₂ at 2.1 Å", "HfTe₃ ends, before relaxing and in one cell of its face, in Te₂, Hf at 1.7 Å, Te at 2.8 Å", "the potential has no spin, and was given Y in place of Er"], "other_endings": [], "bonding": "shortest distance across 3.73 Å (Te–Rb, the film's atom first); contacts within 1.17 times their covalent radii and 0.7 Å of both atoms' shortest: Te–Rb 11.5 per nm² at 3.73–4.17 Å", "structure": {"cell_A": [[-5.137, -2.966, 0.0], [10.274, -17.796, 0.0], [0.0, 0.0, 51.84]], "symbols": "Rb O O Er Er O O Rb Rb O O Er Er O O Rb Rb O O Er Er O O Rb Rb O O Er Er O O Rb Rb O O Er Er O O Rb Rb O O Er Er O O Rb Rb O O Er Er O O Rb Rb O O Er Er O O Rb Rb O O Er Er O O Rb Rb O O Er Er O O Rb Rb O O Er Er O O Rb Rb O O Er Er O O Rb Rb O O Er Er O O Rb Rb O O Er Er O O Rb Rb O O Er Er O O Rb Rb O O Er Er O O Rb Rb O O Er Er O O Rb Rb O O Er Er O O Rb Te Te Hf Te Te Hf Te Te Te Te Hf Te Te Hf Te Te Te Te Hf Te Te Hf Te Te Te Te Hf Te Te Hf Te Te Te Te Hf Te Te Hf Te Te Te Te Hf Te Te Hf Te Te Te Te Hf Te Te Hf Te Te Te Te Hf Te Te Hf Te Te Te Te Hf Te Te Hf Te Te Te Te Hf Te Te Hf Te Te", "substrate_atoms": 144, "positions_from_the_learned_potential_A": [[5.01, -14.91, 6.53], [3.47, -15.79, 8.49], [6.78, -15.85, 8.38], [6.85, -13.84, 9.48], [5.12, -16.81, 9.63], [5.16, -14.81, 10.77], [8.52, -14.85, 10.71], [6.85, -15.82, 12.82], [3.42, -15.82, 12.82], [5.14, -16.81, 14.92], [6.85, -13.84, 14.92], [3.42, -17.8, 16.05], [5.14, -14.83, 16.05], [6.85, -15.82, 17.18], [3.42, -15.82, 17.18], [6.85, -13.84, 19.28], [5.14, -16.81, 19.28], [5.11, -14.84, 21.24], [3.46, -17.78, 21.29], [3.41, -15.83, 22.56], [6.86, -15.82, 22.42], [6.8, -13.87, 23.53], [5.19, -16.77, 23.62], [5.24, -14.77, 25.54], [3.3, -11.94, 6.53], [1.75, -12.82, 8.49], [5.07, -12.89, 8.38], [5.14, -10.87, 9.48], [3.41, -13.85, 9.63], [3.45, -11.85, 10.77], [6.81, -11.88, 10.71], [5.14, -12.85, 12.82], [1.71, -12.85, 12.82], [3.42, -13.84, 14.92], [5.14, -10.88, 14.92], [1.71, -14.83, 16.05], [3.42, -11.86, 16.05], [5.14, -12.85, 17.18], [1.71, -12.85, 17.18], [5.14, -10.88, 19.28], [3.42, -13.84, 19.28], [3.4, -11.87, 21.25], [1.74, -14.81, 21.29], [1.7, -12.86, 22.58], [5.14, -12.85, 22.42], [5.1, -10.91, 23.53], [3.48, -13.81, 23.62], [3.6, -11.83, 25.57], [1.58, -8.97, 6.53], [0.04, -9.86, 8.49], [3.36, -9.92, 8.38], [3.43, -7.9, 9.48], [1.7, -10.88, 9.63], [1.73, -8.88, 10.77], [5.1, -8.92, 10.71], [3.42, -9.89, 12.82], [0.0, -9.89, 12.82], [1.71, -10.88, 14.92], [3.42, -7.91, 14.92], [0.0, -11.86, 16.05], [1.71, -8.9, 16.05], [3.42, -9.89, 17.18], [0.0, -9.89, 17.18], [3.42, -7.91, 19.28], [1.71, -10.88, 19.28], [1.68, -8.9, 21.27], [0.03, -11.84, 21.31], [-0.01, -9.89, 22.6], [3.43, -9.88, 22.44], [3.38, -7.94, 23.57], [1.78, -10.85, 23.64], [1.88, -8.88, 25.65], [-0.13, -6.01, 6.53], [-1.67, -6.89, 8.49], [1.65, -6.96, 8.38], [1.72, -4.94, 9.48], [-0.01, -7.91, 9.63], [0.02, -5.92, 10.77], [3.39, -5.95, 10.71], [1.71, -6.92, 12.82], [-1.71, -6.92, 12.82], [-0.0, -7.91, 14.92], [1.71, -4.94, 14.92], [-1.71, -8.9, 16.05], [0.0, -5.93, 16.05], [1.71, -6.92, 17.18], [-1.71, -6.92, 17.18], [1.71, -4.94, 19.28], [0.0, -7.91, 19.28], [-0.02, -5.94, 21.28], [-1.69, -8.87, 21.34], [-1.72, -6.93, 22.61], [1.72, -6.91, 22.48], [1.66, -4.97, 23.59], [0.06, -7.88, 23.68], [0.08, -5.88, 25.69], [-1.84, -3.04, 6.53], [-3.38, -3.93, 8.49], [-0.07, -3.99, 8.38], [0.01, -1.97, 9.48], [-1.73, -4.95, 9.63], [-1.69, -2.95, 10.77], [1.67, -2.98, 10.71], [0.0, -3.95, 12.82], [-3.42, -3.95, 12.82], [-1.71, -4.94, 14.92], [-0.0, -1.98, 14.92], [-3.42, -5.93, 16.05], [-1.71, -2.97, 16.05], [0.0, -3.95, 17.18], [-3.42, -3.95, 17.18], [0.0, -1.98, 19.28], [-1.71, -4.94, 19.28], [-1.73, -2.98, 21.27], [-3.39, -5.91, 21.33], [-3.43, -3.96, 22.6], [0.01, -3.95, 22.48], [-0.05, -1.99, 23.56], [-1.66, -4.9, 23.68], [-1.59, -2.83, 25.64], [6.72, -17.87, 6.53], [5.18, -18.76, 8.49], [8.5, -18.82, 8.38], [8.57, -16.8, 9.48], [6.84, -19.78, 9.63], [6.87, -17.78, 10.77], [10.24, -17.81, 10.71], [8.56, -18.78, 12.82], [5.14, -18.78, 12.82], [6.85, -19.77, 14.92], [8.56, -16.81, 14.92], [5.14, -20.76, 16.05], [6.85, -17.8, 16.05], [8.56, -18.78, 17.18], [5.14, -18.78, 17.18], [8.56, -16.81, 19.28], [6.85, -19.77, 19.28], [6.83, -17.81, 21.25], [-5.11, -2.95, 21.31], [5.13, -18.79, 22.58], [-1.7, -0.99, 22.44], [8.52, -16.82, 23.54], [6.9, -19.73, 23.64], [6.98, -17.67, 25.57], [-4.58, -3.84, 45.31], [-1.86, -2.27, 45.3], [0.38, -3.35, 43.67], [-2.18, -4.84, 42.53], [-0.64, -1.57, 41.54], [-3.22, -3.07, 40.39], [-0.98, -4.1, 38.8], [-3.37, -5.56, 38.73], [-0.69, -1.55, 35.43], [-3.1, -3.02, 35.38], [-0.85, -4.06, 33.78], [-3.42, -5.55, 32.61], [-1.87, -2.28, 31.65], [-4.45, -3.78, 30.49], [-2.17, -4.83, 28.86], [0.44, -3.32, 28.87], [-2.52, -7.4, 45.31], [0.19, -5.83, 45.3], [2.43, -6.91, 43.67], [-0.13, -8.4, 42.53], [1.41, -5.12, 41.54], [-1.17, -6.62, 40.39], [1.08, -7.66, 38.8], [-1.32, -9.12, 38.73], [1.36, -5.11, 35.43], [-1.04, -6.58, 35.38], [1.2, -7.62, 33.78], [-1.37, -9.1, 32.61], [0.18, -5.84, 31.65], [-2.41, -7.33, 30.47], [-0.12, -8.37, 28.86], [2.48, -6.87, 28.87], [-0.47, -10.96, 45.31], [2.25, -9.39, 45.3], [4.49, -10.47, 43.67], [1.92, -11.95, 42.53], [3.47, -8.68, 41.54], [0.89, -10.18, 40.39], [3.13, -11.22, 38.8], [0.74, -12.68, 38.73], [3.42, -8.66, 35.43], [1.01, -10.14, 35.38], [3.26, -11.18, 33.78], [0.68, -12.65, 32.62], [2.23, -9.39, 31.65], [-0.36, -10.87, 30.48], [1.94, -11.92, 28.91], [4.55, -10.41, 28.89], [1.58, -14.52, 45.31], [4.3, -12.95, 45.3], [6.54, -14.03, 43.67], [3.98, -15.51, 42.53], [5.52, -12.24, 41.54], [2.94, -13.74, 40.39], [5.19, -14.78, 38.8], [2.79, -16.24, 38.73], [5.47, -12.22, 35.43], [3.07, -13.7, 35.38], [5.31, -14.73, 33.78], [2.74, -16.22, 32.63], [4.29, -12.95, 31.66], [1.7, -14.44, 30.5], [4.0, -15.49, 28.94], [6.61, -13.99, 28.91], [3.64, -18.08, 45.31], [6.35, -16.51, 45.3], [8.6, -17.59, 43.67], [6.03, -19.07, 42.53], [7.58, -15.8, 41.54], [5.0, -17.3, 40.39], [7.24, -18.34, 38.8], [4.85, -19.8, 38.73], [7.52, -15.78, 35.43], [5.12, -17.26, 35.38], [7.37, -18.29, 33.78], [4.8, -19.79, 32.62], [6.34, -16.52, 31.66], [3.76, -18.01, 30.5], [6.06, -19.06, 28.91], [8.67, -17.56, 28.9]], "relaxed_positions_A": [[5.01, -14.91, 6.53], [3.47, -15.79, 8.49], [6.78, -15.85, 8.38], [6.85, -13.84, 9.48], [5.12, -16.81, 9.63], [5.16, -14.81, 10.77], [8.52, -14.85, 10.71], [6.85, -15.82, 12.82], [3.42, -15.82, 12.82], [5.14, -16.81, 14.92], [6.85, -13.84, 14.92], [3.42, -17.8, 16.05], [5.14, -14.83, 16.05], [6.85, -15.82, 17.18], [3.42, -15.82, 17.18], [6.85, -13.84, 19.28], [5.14, -16.81, 19.28], [5.11, -14.84, 21.32], [3.46, -17.78, 21.37], [3.41, -15.83, 22.57], [6.86, -15.81, 22.43], [6.8, -13.87, 23.52], [5.19, -16.77, 23.62], [5.23, -14.77, 25.49], [3.3, -11.94, 6.53], [1.75, -12.82, 8.49], [5.07, -12.89, 8.38], [5.14, -10.87, 9.48], [3.41, -13.85, 9.63], [3.45, -11.85, 10.77], [6.81, -11.88, 10.71], [5.14, -12.85, 12.82], [1.71, -12.85, 12.82], [3.42, -13.84, 14.92], [5.14, -10.88, 14.92], [1.71, -14.83, 16.05], [3.42, -11.86, 16.05], [5.14, -12.85, 17.18], [1.71, -12.85, 17.18], [5.14, -10.88, 19.28], [3.42, -13.84, 19.28], [3.4, -11.87, 21.33], [1.74, -14.81, 21.37], [1.7, -12.86, 22.58], [5.15, -12.85, 22.43], [5.1, -10.91, 23.53], [3.49, -13.81, 23.62], [3.56, -11.83, 25.52], [1.58, -8.97, 6.53], [0.04, -9.86, 8.49], [3.36, -9.92, 8.38], [3.43, -7.9, 9.48], [1.7, -10.88, 9.63], [1.73, -8.88, 10.77], [5.1, -8.92, 10.71], [3.42, -9.89, 12.82], [0.0, -9.89, 12.82], [1.71, -10.88, 14.92], [3.42, -7.91, 14.92], [0.0, -11.86, 16.05], [1.71, -8.9, 16.05], [3.42, -9.89, 17.18], [0.0, -9.89, 17.18], [3.42, -7.91, 19.28], [1.71, -10.88, 19.28], [1.69, -8.91, 21.34], [0.03, -11.84, 21.39], [-0.01, -9.89, 22.6], [3.43, -9.88, 22.45], [3.38, -7.94, 23.55], [1.78, -10.85, 23.64], [1.85, -8.87, 25.57], [-0.13, -6.01, 6.53], [-1.67, -6.89, 8.49], [1.65, -6.96, 8.38], [1.72, -4.94, 9.48], [-0.01, -7.91, 9.63], [0.02, -5.92, 10.77], [3.39, -5.95, 10.71], [1.71, -6.92, 12.82], [-1.71, -6.92, 12.82], [0.0, -7.91, 14.92], [1.71, -4.94, 14.92], [-1.71, -8.9, 16.05], [0.0, -5.93, 16.05], [1.71, -6.92, 17.18], [-1.71, -6.92, 17.18], [1.71, -4.94, 19.28], [0.0, -7.91, 19.28], [-0.02, -5.95, 21.35], [-1.68, -8.88, 21.4], [-1.72, -6.93, 22.61], [1.72, -6.91, 22.47], [1.67, -4.97, 23.56], [0.06, -7.88, 23.66], [0.1, -5.87, 25.6], [-1.84, -3.04, 6.53], [-3.38, -3.93, 8.49], [-0.07, -3.99, 8.38], [0.01, -1.97, 9.48], [-1.73, -4.95, 9.63], [-1.69, -2.95, 10.77], [1.67, -2.98, 10.71], [0.0, -3.95, 12.82], [-3.42, -3.95, 12.82], [-1.71, -4.94, 14.92], [0.0, -1.98, 14.92], [-3.42, -5.93, 16.05], [-1.71, -2.97, 16.05], [0.0, -3.95, 17.18], [-3.42, -3.95, 17.18], [0.0, -1.98, 19.28], [-1.71, -4.94, 19.28], [-1.73, -2.98, 21.34], [-3.39, -5.91, 21.4], [-3.43, -3.96, 22.6], [0.01, -3.95, 22.47], [-0.05, -2.0, 23.55], [-1.65, -4.9, 23.66], [-1.62, -2.86, 25.57], [6.72, -17.87, 6.53], [5.18, -18.76, 8.49], [8.5, -18.82, 8.38], [8.57, -16.8, 9.48], [6.84, -19.78, 9.63], [6.87, -17.78, 10.77], [10.24, -17.81, 10.71], [8.56, -18.78, 12.82], [5.14, -18.78, 12.82], [6.85, -19.77, 14.92], [8.56, -16.81, 14.92], [5.14, -20.76, 16.05], [6.85, -17.8, 16.05], [8.56, -18.78, 17.18], [5.14, -18.78, 17.18], [8.56, -16.81, 19.28], [6.85, -19.77, 19.28], [6.83, -17.81, 21.33], [-5.1, -2.95, 21.39], [5.13, -18.79, 22.58], [-1.7, -0.99, 22.45], [8.51, -16.83, 23.53], [6.91, -19.73, 23.64], [6.94, -17.7, 25.52], [-4.59, -3.85, 45.33], [-1.88, -2.28, 45.32], [0.37, -3.35, 43.7], [-2.2, -4.84, 42.55], [-0.65, -1.57, 41.56], [-3.23, -3.07, 40.42], [-0.99, -4.11, 38.82], [-3.39, -5.56, 38.75], [-0.71, -1.55, 35.45], [-3.11, -3.03, 35.4], [-0.86, -4.06, 33.81], [-3.44, -5.55, 32.64], [-1.89, -2.29, 31.68], [-4.46, -3.78, 30.53], [-2.2, -4.84, 28.89], [0.48, -3.29, 28.85], [-2.54, -7.41, 45.33], [0.18, -5.84, 45.32], [2.42, -6.91, 43.7], [-0.14, -8.4, 42.55], [1.4, -5.13, 41.56], [-1.18, -6.63, 40.42], [1.07, -7.67, 38.82], [-1.33, -9.12, 38.75], [1.35, -5.11, 35.45], [-1.05, -6.59, 35.4], [1.19, -7.62, 33.81], [-1.38, -9.1, 32.64], [0.17, -5.84, 31.68], [-2.41, -7.33, 30.53], [-0.15, -8.39, 28.88], [2.53, -6.84, 28.86], [-0.48, -10.96, 45.33], [2.23, -9.4, 45.32], [4.48, -10.47, 43.7], [1.91, -11.96, 42.55], [3.46, -8.69, 41.56], [0.88, -10.19, 40.42], [3.12, -11.23, 38.82], [0.72, -12.68, 38.75], [3.4, -8.67, 35.45], [1.0, -10.15, 35.4], [3.25, -11.18, 33.81], [0.67, -12.66, 32.64], [2.22, -9.4, 31.68], [-0.36, -10.88, 30.53], [1.9, -11.94, 28.9], [4.58, -10.39, 28.88], [1.57, -14.52, 45.33], [4.29, -12.96, 45.32], [6.53, -14.03, 43.7], [3.97, -15.52, 42.55], [5.51, -12.25, 41.56], [2.93, -13.75, 40.42], [5.18, -14.79, 38.82], [2.78, -16.24, 38.75], [5.46, -12.23, 35.45], [3.06, -13.71, 35.4], [5.3, -14.74, 33.81], [2.73, -16.23, 32.64], [4.27, -12.96, 31.68], [1.69, -14.44, 30.54], [3.96, -15.52, 28.92], [6.64, -13.96, 28.88], [3.63, -18.08, 45.33], [6.34, -16.52, 45.32], [8.59, -17.59, 43.7], [6.02, -19.08, 42.55], [7.57, -15.81, 41.56], [4.99, -17.31, 40.42], [7.23, -18.34, 38.82], [4.83, -19.8, 38.75], [7.51, -15.79, 35.45], [5.11, -17.27, 35.4], [7.36, -18.3, 33.81], [4.79, -19.79, 32.64], [6.33, -16.52, 31.68], [3.76, -18.01, 30.54], [6.02, -19.09, 28.9], [8.71, -17.54, 28.88]], "largest_force_eV_per_A": 0.032}, "notes_on_the_results": {"warnings": ["Alone, the slab of RbErO₂ has states deep in its gap, as a face that isn't fully reconstructed does. Its bare levels, the dipole and the work may therefore be far from a real surface's, and so may the line-up where the crystals hardly bond."]}, "run_times": ["structure search with the learned potential PET-MAD and D3 (224 atoms): 220 s on 16 vCPUs (AMD EPYC).", "r²SCAN+rVV10 potentials and edges of a bulk crystal in our DFT code (4 atoms): 5 s on 16 vCPUs (AMD EPYC).", "HSE06 band edges of a bulk crystal in our DFT code (4 atoms): 30 s on 16 vCPUs (Intel Xeon).", "r²SCAN+rVV10 relaxation of a slab in our DFT code (224 atoms): 1,921 s on 60 vCPUs (Intel Xeon).", "r²SCAN+rVV10 single point of a slab in our DFT code (224 atoms): 671 s on 60 vCPUs (Intel Xeon).", "r²SCAN+rVV10 relaxation of a slab in our DFT code, 2 runs (80 to 144 atoms): 442 to 506 s each on 16 vCPUs (AMD EPYC).", "r²SCAN+rVV10 single point of a slab in our DFT code, 2 runs (80 to 144 atoms): 162 to 183 s each on 16 vCPUs (AMD EPYC).", "r²SCAN+rVV10 relaxation of a slab in our DFT code, with no result as it stopped with an error, 2 runs: 872 to 997 s each on 16 vCPUs (AMD EPYC)."]}